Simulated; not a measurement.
{"title": "Diffusion of V through Mo₂C, as an interstitial", "series": ["Guests in Mo₂C, between the sites", "V in conducting carbides, between the sites"], "method": "Plane-wave PAW DFT in our DFT code, in a neutral periodic cell of the ideal crystal, of fixed size, at 0 K, with no zero-point energy or spin–orbit coupling. The learned potential PET-OMat-S 1.0 proposed starting structures, and gives none of the values. r²SCAN relaxed them with quicker settings: a 2×2×2 k-mesh, a smearing of 0.2 eV, coarser grids, larger cores for a host's late metals, and plane waves that fade out around 390 eV. r²SCAN's energies are single points at those structures, on a 6×6×5 mesh (interpolated from a coarser one) with that cutoff at 450 eV and a search for lower electronic and magnetic states, and are extrapolated from a smearing of 0.1 eV to none. PBEsol, RPBE and optB86b-vdW gave single points on the coarse mesh, with spin only where r²SCAN has moments and with those structures stretched to each one's own lattice, and take r²SCAN's correction for the mesh.", "search": "The potential found 22 forms and tried 82 paths between them. r²SCAN then made 22 relaxations, screened the saddles that could matter by single points, and made 12 climbing-image elastic bands, from bent starts. No saddle's vibrations were calculated. The search lets the guest push out a host atom that stays near, but adds no other defect to the ideal crystal. This is diffusion through the perfect lattice, while in a real film grain boundaries are often much faster.", "definitions": "The migration barrier is the highest saddle of the lowest path found on which the guest can travel without end, over the defect's lowest form. The highest saddle over the guest's own element is the solution energy plus the barrier. The guest comes from body-centred cubic V. The host's formation energy takes its carbon from diamond. A relaxation volume is by how much the defect would swell the crystal at a fixed shape (which the bulk modulus also assumes), and directions are on the conventional cell's three axes.", "known_errors": "Interstitials' barriers in compounds haven't been checked against measurements. In tests, a final mesh 1.6 times as dense moved 9 barriers by 0.01 eV on average (0.4% of their size, and 0.03 eV at most), and 21 vacancies' formation energies by 0.03 eV on average (1.4% of their size, and 0.13 eV at most). Cells of twice the size moved 14 barriers by 0.09 eV on average (3.0% of their size, and 0.39 eV at most), and 12 vacancies' formation energies by 0.07 eV on average (2.3% of their size, and 0.29 eV at most). VASP in our DFT code's place moved 7 barriers by 0.01 eV on average (0.3% of their size, and 0.02 eV at most), and 4 vacancies' formation energies by 0.01 eV on average (0.3% of their size, and 0.02 eV at most). The search can miss a lower path or form. Of 53 routes that a test searched again, twice as hard and with other potentials, 4 ended with a saddle or a resting form over 0.1 eV lower, and 2 with one that much higher, by up to 23% of the barrier. ", "host": {"name": "Mo₂C", "structure": "anti-α-PbO₂ type", "space_group": "Pbcn (60)", "r²SCAN lattice constants, Å": [4.725, 6.052, 5.209], "r²SCAN bulk modulus, GPa": 308, "supercell": "144 sites, at least 12.05 Å from their images", "formation energy, eV per atom": {"r²SCAN": -0.17, "PBEsol": -0.2, "RPBE": -0.18, "optB86b-vdW": -0.19}, "r²SCAN mean Bader charges, e": {"Mo": 0.8, "C": -1.61}, "r²SCAN chemical potentials, in eV from the pure elements'": {"Mo-rich": {"Mo": 0.0, "C": -0.51}, "C-rich": {"Mo": -0.25, "C": 0.0}}}, "values": {"migration barrier, eV": {"r²SCAN": 1.03, "PBEsol": 1.03, "RPBE": 0.93, "optB86b-vdW": 1.01}, "solution energy, eV": {"r²SCAN": 3.96, "PBEsol": 4.01, "RPBE": 4.04, "optB86b-vdW": 3.84}, "highest saddle over the guest's own element, eV": {"r²SCAN": 4.99, "PBEsol": 5.04, "RPBE": 4.97, "optB86b-vdW": 4.85}, "directions": "That barrier is for travel along [0 0 1] or any equivalent.", "migration barrier in all three dimensions, eV": {"r²SCAN": 1.53, "PBEsol": 1.68, "RPBE": 1.48, "optB86b-vdW": 1.61}, "agreement": "r²SCAN, PBEsol, RPBE and optB86b-vdW put the migration barrier from 0.93 to 1.03 eV, a spread of 10% of r²SCAN's value."}, "rates": {"about": "Each is log₁₀ of a rate in s⁻¹, as ν exp(−E/kT) with that functional's energy. ν is 4.2 THz, the frequency in a sine-shaped well of the limiting hop's r²SCAN height, length and mass. That leaves out the entropy and the number of equivalent hops, which can add two or more decades, and an error of 0.1 eV is 0.75 decades at 400 °C.", "one interstitial's passages over the highest saddle": {"100 °C": {"r²SCAN": -1.3, "PBEsol": -1.3, "RPBE": 0.0, "optB86b-vdW": -1.0}, "400 °C": {"r²SCAN": 4.9, "PBEsol": 4.9, "RPBE": 5.6, "optB86b-vdW": 5.1}, "800 °C": {"r²SCAN": 7.8, "PBEsol": 7.8, "RPBE": 8.2, "optB86b-vdW": 7.9}}}, "the lowest form, in r²SCAN": {"form": "The guest lies off the sites, 1.55 Å from the nearest. Empty or shared site: Mo (1.6 Å from the guest). An atom of Mo (2.3 Å from the guest) lies off the sites, 2.19 Å from an atom of C.", "guest's nearest atoms' distances, Å": {"C": [2.2, 2.32, 2.33, 2.38], "Mo": [2.27, 2.31, 2.42, 2.54, 2.57, 2.75]}, "guest's Bader charge, e": 0.87, "guest's Bader volume, Å³": 8.9, "guest's moment, μB": 0.0, "relaxation volume, Å³": 12.2, "atoms around the guest (x y z from it, Å)": "C -2.12 -0.47 0.36; Mo -1.62 1.40 -0.76; Mo 1.50 -0.58 -1.66; C 0.05 2.28 0.40; C 0.02 0.91 -2.14; C 2.29 -0.54 0.35; Mo 1.48 1.10 1.56; Mo -1.16 -2.21 -0.45; Mo -1.09 -0.61 2.24; Mo 1.24 -2.09 1.29; Mo 1.23 2.39 -1.30; C 0.06 0.95 3.08; Mo -1.08 -0.59 -3.07; Mo -1.12 2.40 2.11"}, "the highest saddle, in r²SCAN": {"on a hop in which": "the guest moves 1.67 Å and an atom of Mo moves 1.19 Å", "guest's nearest atoms' distances, Å": {"Mo": [2.2, 2.29, 2.48, 2.57, 2.76, 2.85], "C": [2.21, 2.27]}, "guest's Bader charge, e": 0.77, "guest's Bader volume, Å³": 9.8, "guest's moment, μB": 0.0, "relaxation volume, Å³": 14.4, "atoms around the guest (x y z from it, Å)": "Mo -1.68 -0.86 1.13; C -1.96 -0.18 -0.99; C 0.29 -1.65 1.53; Mo 1.71 1.52 -0.20; Mo 1.64 -1.85 -0.15; Mo -0.84 1.38 -1.99; Mo -0.92 -1.76 -1.92; Mo 1.47 -0.17 2.44; C -2.06 1.26 1.58; C 2.73 -0.18 -1.03; Mo -0.87 2.83 0.67; Mo 1.49 -0.18 -2.71; C 0.32 2.90 -1.05; C 0.32 -3.23 -1.05; C 2.73 1.31 1.60; Mo -3.21 1.31 -0.15"}, "path": {"about": "Energies here are r²SCAN's with the quicker settings, over form A, which is the lowest with the final ones. These hops can be repeated without end, and each round advances the guest by 2.6 Å along [0 0 1] on average.", "forms": {"A": {"energy, eV": 0.0, "form": "The guest lies off the sites, 1.55 Å from the nearest. Empty or shared site: Mo (1.6 Å from the guest). An atom of Mo (2.3 Å from the guest) lies off the sites, 2.19 Å from an atom of C."}, "B": {"energy, eV": 0.49, "form": "The guest lies off the sites, 0.79 Å from the nearest. Empty or shared site: Mo (0.8 Å from the guest). An atom of Mo (2.3 Å from the guest) lies off the sites, 2.18 Å from an atom of C."}}, "hops": [{"from": "A", "to": "B", "in which": "the guest moves 1.67 Å and an atom of Mo moves 1.19 Å", "top, eV": 1.01}, {"from": "B", "to": "A", "in which": "the guest moves 1.85 Å and an atom of Mo moves 1.32 Å", "top, eV": 0.58}, {"from": "A", "to": "A", "in which": "the guest moves 0.81 Å", "top, eV": 0.17}]}, "run_times": ["r²SCAN relaxation of the perfect supercell, in our DFT code (144 atoms): 133 s on 16 vCPUs (AMD EPYC).", "r²SCAN single points at the full cutoff, on the fine mesh with a search for lower electronic states, and on the coarse mesh, in our DFT code (144 atoms): 696 s on 32 vCPUs (AMD EPYC).", "single points in PBEsol, RPBE, optB86b-vdW, in our DFT code (144 atoms): 395 s on 8 vCPUs (AMD EPYC).", "relaxations of a reference crystal or molecule in each functional, in our DFT code, 8 runs (1 to 12 atoms): 5 to 66 s each on 8 vCPUs (AMD EPYC, Intel Xeon).", "a search for forms and paths with the learned potential PET-OMat-S 1.0, which only proposes structures (145 atoms): 1,302 s on 8 vCPUs (AMD EPYC).", "a stretch of the search for the lowest path, which is many r²SCAN relaxations and elastic bands, in our DFT code (145 atoms): 491 s on one H100.", "r²SCAN single points at the full cutoff, on the fine mesh with a search for lower electronic states, and on the coarse mesh, in our DFT code, 4 runs (145 atoms): 44 to 62 s each on one H100.", "single points in PBEsol, RPBE, optB86b-vdW, in our DFT code (145 atoms): 36 s on one H100."]}